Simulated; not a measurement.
{"formula": "Fr3MnH6", "space_group": "Fm-3m", "property": "magnetocrystalline anisotropy and orbital moments", "method": {"name": "r²SCAN with spin–orbit coupling, by second variation with a local stand-in for r²SCAN's exchange–correlation kernel in the spins' response", "program": "dft", "known_error": "We haven't tested its orbital moments against measurements."}, "notes": ["Orbital moments are means over a site's atoms, within atomic spheres, in second variation, and positive where parallel to the atom's spin.", "The finest k-mesh has 216 points, with 122 empty bands and a smearing of 0.1 eV.", "The remaining notes are on the crystal's structure and ground state.", "Nearly all the compounds of Fr from which the hull is built are copies of like elements' compounds, so a missing competing phase is likelier than usual.", "r²SCAN can give a metal moments that are too large, or that the real one lacks, and can choose the wrong order."], "values": {"anisotropy_constant_MJ_per_m3": null, "spin_magnetisation_T": 0.22, "orbital_moments_μB": {"spins along a": {"Mn": -0.007}}}, "structure": {"cell": {"a": 9.469}, "sites": [["Fr", "4a", 0, 0, 0], ["Fr", "8c", 0.25, 0.25, 0.25], ["Mn", "4b", 0.5, 0.5, 0.5], ["H", "24e", 0.3139, 0, 0]], "relaxed_in": "r²SCAN", "starting_structure": "a guess, made by putting other elements into another crystal's structure, with its cell estimated from like compounds, by learned potentials and a fit to DFT's volumes"}, "ground_state": {"method": "r²SCAN", "program": "dft", "energy_above_hull_meV_per_atom": 46, "magnetic_order": "ferromagnetic"}, "notes_on_the_results": {"notes": ["Spin–orbit coupling is added to the collinear state by second variation. In r²SCAN the spin moments within atomic spheres are Mn 3.00 μB.", "The crystal and its order are cubic, so to second order in the coupling no direction is favoured. The fourth-order constant that is left isn't calculated. In a metal it is usually some hundredths of a MJ/m³, but can be much more where an atom has a large orbital moment."]}, "run_times": {"this_property": ["r²SCAN single point with force-theorem magnetic anisotropy (10 atoms, 6×6×6 k-mesh, spin-polarised): 45 s on 4 vCPUs (Intel Xeon)."]}}